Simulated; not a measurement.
{"property": "nucleation of a metal on a surface: a small cluster, flat against heaped", "metal": "Nb", "atoms": 5, "substrate": "Rh(111)", "series": ["Nb clusters on Rh(111), by the number of atoms", "Clusters of 5 atoms on Rh(111), by the metal", "Clusters of 5 Nb atoms, by the substrate"], "slab": "The slab was cut from the bulk crystal, and its lowest 32 atoms are held. Its cell has 64 atoms.", "method": "Plane-wave PAW DFT, with a dipole correction, a 3×3 k-mesh and 0.15 eV of Gaussian smearing, from which the energies are extrapolated to none. PBEsol (cutoff 420 eV) chose the structures. r²SCAN+rVV10 (450 eV) and RPBE (420 eV) relaxed those again wherever they give a value, with no wider search. Each of these has its own lattice constant. In the DFT code each final energy had a search for lower electronic states with collinear spins, which doesn't try every magnetic order. There is no spin–orbit, zero-point or thermal term, and no vibrations were calculated. The free atom is in each method's lowest state, which needn't be the real atom's.", "search": "The learned potentials PET-MAD-S v1.6.0 and PET-OMat-S v1.0.0 (with D3) relaxed 200 random, grown and altered starts, and any that split or came within 4.3 Å of its periodic image was dropped. PBEsol at 420 eV on a 2×2 k-mesh shifted off Γ began to relax 10 of their low structures, and went on with 4, of which 3 had the full settings. A potential also chose some of the relaxations' steps, but every structure here ends on DFT's own forces (at most 0.06 eV/Å, or 0.08 in the other relaxed methods).", "definitions": "A cluster is heaped if an atom sits on top of others, or stands over 1.2 Å above one and clearly further from the slab, so an upright one counts. Any other is called flat, and can be tilted, puckered or even three-dimensional. Either may be a saddle. One under which a bond of the slab has parted counts apart, as reacted. Reactions, alloying and defects weren't searched for. But for their difference, the energies are of the lower of flat and heaped, and a positive binding is a gain.", "known_errors": "This method missed our own marks against measurements. In r²SCAN+rVV10, dimers' binding on metals had a median error of 47% (0.09 eV; always guessing the measured median gives 34%), too strong in 6 of 14, with the right sign in 10 of 11 changes over 0.1 eV. Lone atoms' binding, nearly all on metals, had a median error of 26% (0.53 eV; always guessing the measured median gives 15%), too strong in 21 of 26, with the right sign in 48 of 62 changes over 0.1 eV. Whether the flat cluster of six is the lower gave the observed wetting in 50 of 59 pairs, and wrongly said 'wets' in 9 and 'does not wet' in 0, while guessing that metals alone are wetted gets 50. No nitride, silica or passivated face was among these. A search of twice the effort from another seed, on 25 random pairs of this sort, ended over 0.1 eV lower for 8 of 129 structures and as much higher for 1 (by at most 1.2 eV, or 11% of that one's binding against free atoms). It found 6 forms that the first hadn't, and missed 3. With a denser mesh (and a metal one layer thicker) or a wider sheet, the binding per atom of 12 clusters of four against free atoms moved by at most 0.09 eV (2%). Heaped less flat moved by at most 0.11 eV (10% of its mean size), but for one case whose new search missed the lowest heap, by 2.0 eV.", "doubts": ["Some of these results are doubtful; see the notes after them."], "energies_eV": {"heaped less flat, for the whole cluster (positive if flat is lower)": {"PBEsol": 1.04, "r²SCAN+rVV10": 1.29, "RPBE": 0.89}, "binding per atom, against lone adatoms": {"PBEsol": -0.25, "r²SCAN+rVV10": -0.26, "RPBE": -0.26}, "binding of the last atom, against a lone adatom": {"PBEsol": -0.09, "r²SCAN+rVV10": -0.08, "RPBE": -0.14}, "energy per atom over the bulk metal": {"PBEsol": 0.28, "r²SCAN+rVV10": 0.19, "RPBE": 0.28}, "binding per atom, against free atoms": {"PBEsol": 7.42, "r²SCAN+rVV10": 6.57, "RPBE": 6.11}, "binding against two clusters, of 3 and 2 atoms": {"PBEsol": -0.14, "r²SCAN+rVV10": -0.11, "RPBE": -0.27}}, "agreement_on_the_sign": {"heaped less flat, for the whole cluster (positive if flat is lower)": "all 3 methods agree", "binding per atom, against lone adatoms": "all 3 methods agree"}, "structures_in_PBEsol": {"surface_cell_ang": [[10.69, 0.0], [5.35, 9.26]], "flat": {"shape": "planar", "raised_atoms": 0, "distances_between_neighbours_ang": [2.84, 2.84, 2.86, 3.01, 3.01, 3.03, 3.03], "each_atom's_nearest_in_the_slab_ang": ["Rh 2.31, Rh 2.31", "Rh 2.48, Rh 2.58, Rh 2.58", "Rh 2.43, Rh 2.52, Rh 2.53", "Rh 2.31, Rh 2.31", "Rh 2.43, Rh 2.52, Rh 2.53"], "heights_over_the_clean_slab's_highest_atom_but_H_ang": [1.88, 2.1, 2.03, 1.88, 2.03], "largest_move_of_a_slab_atom_but_H_ang": 0.15, "bader_charge_e": 3.2, "atoms'_Hirshfeld_moments_muB": [0.0, 0.0, 0.0, 0.0, 0.0], "moment_of_the_cell_muB": 0.0, "work_function_eV": 3.28, "binding_within_the_cluster_lifted_off_and_frozen_eV": 13.94, "binding_of_that_frozen_cluster_to_the_slab_eV": 23.17, "distance_to_its_periodic_image_ang": 4.7, "atoms_from_its_middle_ang": ["Nb -0.61 3.14 -0.10", "Nb 0.81 0.47 0.12", "Nb -0.59 -2.00 0.04", "Nb 2.41 -2.09 -0.10", "Nb -2.03 0.48 0.04"], "nearest_slab_atoms_ang": ["Rh -2.03 3.52 -1.88", "Rh 2.03 -3.52 -1.88", "Rh 0.82 3.56 -1.87", "Rh 3.49 -1.07 -1.87", "Rh -0.63 -3.49 -1.87", "Rh -3.34 1.20 -1.87", "Rh 2.11 1.22 -1.86", "Rh -1.97 -1.14 -1.88", "Rh 0.74 -1.12 -1.92", "Rh -0.60 1.20 -1.92", "Rh -0.61 5.82 -1.86"]}, "heaped": {"shape": "three-dimensional", "raised_atoms": 1, "distances_between_neighbours_ang": [2.58, 2.58, 2.62, 2.62, 2.97, 2.97, 3.0, 3.0], "each_atom's_nearest_in_the_slab_ang": ["Rh 2.48, Rh 2.50, Rh 2.51", "Rh 2.46, Rh 2.48, Rh 2.51", "Rh 2.48, Rh 2.50, Rh 2.51", "Rh 2.46, Rh 2.48, Rh 2.51", "Rh 3.77"], "heights_over_the_clean_slab's_highest_atom_but_H_ang": [2.06, 1.99, 2.06, 1.99, 3.55], "largest_move_of_a_slab_atom_but_H_ang": 0.25, "bader_charge_e": 2.76, "atoms'_Hirshfeld_moments_muB": [0.0, 0.0, 0.0, 0.0, 0.0], "moment_of_the_cell_muB": 0.0, "work_function_eV": 3.54, "binding_within_the_cluster_lifted_off_and_frozen_eV": 17.47, "binding_of_that_frozen_cluster_to_the_slab_eV": 18.59, "distance_to_its_periodic_image_ang": 6.7, "atoms_from_its_middle_ang": ["Nb 0.54 2.04 -0.27", "Nb -2.03 0.56 -0.34", "Nb 2.03 -0.56 -0.27", "Nb -0.54 -2.04 -0.34", "Nb 0.00 0.00 1.22"], "nearest_slab_atoms_ang": ["Rh -0.65 -3.52 -2.30", "Rh -3.37 1.20 -2.30", "Rh -0.64 1.21 -2.29", "Rh 0.73 -1.16 -2.29", "Rh 0.70 3.52 -2.28", "Rh 3.40 -1.15 -2.28", "Rh -2.01 -1.16 -2.17", "Rh 2.03 1.17 -2.08"]}}, "lone_adatom": {"binding_against_the_free_atom_eV": {"PBEsol": 7.67, "r²SCAN+rVV10": 6.83, "RPBE": 6.37}, "in_PBEsol": {"each_atom's_nearest_in_the_slab_ang": ["Rh 2.32, Rh 2.32, Rh 2.32"], "heights_over_the_clean_slab's_highest_atom_but_H_ang": [1.72], "largest_move_of_a_slab_atom_but_H_ang": 0.14, "bader_charge_e": 1.02, "atoms'_Hirshfeld_moments_muB": [0.0], "moment_of_the_cell_muB": 0.0, "work_function_eV": 4.33}}, "free_atom's_unpaired_electrons": {"PBEsol": 5.0, "r²SCAN+rVV10": 5.0, "RPBE": 5.0}, "bulk_metal_cohesive_energy_eV": {"PBEsol": 7.7, "r²SCAN+rVV10": 6.76, "RPBE": 6.39}, "clean_slab_in_PBEsol": {"work_function_eV": 5.29}, "other_runs": "Those of the lone adatom, the clean slab and the other references are in this pair's record of two atoms, and each smaller cluster's in its own.", "notes_on_the_results": {"doubts": ["The program questioned the state or energy of the flat cluster in r²SCAN+rVV10 (unconfirmed_state), the heaped cluster in r²SCAN+rVV10 (lower_energy_magnetic_state) and the free atom in PBEsol (fractionally_occupied_shell).", "The clean slab is magnetic in r²SCAN+rVV10, which may be an artefact, and the energies there include whatever of that magnetism the metal quenches."]}, "run_times": ["search for a cluster's structures on the learned potential PET-MAD-S v1.6.0 (69 atoms): 703 s on 8 vCPUs (AMD EPYC).", "search for a cluster's structures on the learned potential PET-OMat-S v1.0.0 (69 atoms): 281 s on 8 vCPUs (AMD EPYC).", "PBEsol points of a first look at a cluster (first steps chosen on PET-MAD-S v1.6.0, corrected to them), in the DFT code, 6 runs (69 atoms): 19 to 21 s each on one H100.", "PBEsol points of a first look at a cluster (first steps chosen on PET-OMat-S v1.0.0, corrected to them), in the DFT code, 4 runs (69 atoms): 16 to 17 s each on one H100.", "PBEsol points that relax a cluster (first steps chosen on PET-OMat-S v1.0.0, corrected to them), in the DFT code (69 atoms): 16 s on one H100.", "PBEsol points that relax a cluster, with the search for lower states (first steps chosen on PET-MAD-S v1.6.0, corrected to them), in the DFT code (69 atoms): 39 s on one H100.", "PBEsol points that relax a cluster, with the search for lower states (first steps chosen on PET-OMat-S v1.0.0, corrected to them), in the DFT code, 2 runs (69 atoms): 27 to 41 s each on one H100.", "r²SCAN+rVV10 points that relax a cluster, with the search for lower states (first steps chosen on PET-MAD-S v1.6.0, corrected to them), in the DFT code (69 atoms): 136 s on one H100.", "RPBE points that relax a cluster, with the search for lower states (first steps chosen on PET-MAD-S v1.6.0, corrected to them), in the DFT code (69 atoms): 48 s on one H100.", "PBEsol single points of a cluster lifted off its slab, with the search for lower states, in the DFT code, 2 runs (5 atoms): 12 to 24 s each on one H100.", "r²SCAN+rVV10 points that relax a cluster, with the search for lower states (first steps chosen on PET-OMat-S v1.0.0, corrected to them), in the DFT code (69 atoms): 55 s on one H100.", "RPBE points that relax a cluster, with the search for lower states (first steps chosen on PET-OMat-S v1.0.0, corrected to them), in the DFT code (69 atoms): 30 s on one H100."]}